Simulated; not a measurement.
{"formula": "CaPd4In6", "space_group": "P-6m2", "property": "Bader charges", "method": {"name": "r²SCAN, with Bader's analysis of the density", "program": "our DFT code", "known_error": "In our tests on over 100 crystals, our DFT code's and VASP's mean charges of an element differed by 0.01 e in the median, and by about 0.3 e at most, in perchlorates, where our DFT code's match a calculation with all the electrons."}, "notes": ["Sites are numbered by element in the order of the structure's list, and are given only where an element's atoms differ by 0.05 e or more.", "A Bader charge is not an oxidation state: in a salt it's usually smaller, and in an alloy it also counts how the atoms share the space.", "Our own script averages the atoms' charges, and gives any maximum of the density on a bond between two like atoms of a non-metal or metalloid to those atoms.", "Electrons between the atoms, as in an electride, count as an atom's unless the density has a maximum there."], "values": {"mean_charges_e": {"Ca": 1.45, "Pd": -0.86, "In": 0.33}, "charges_of_unlike_sites_e": {"Pd1": -0.99, "Pd2": -0.82, "In1": 0.44, "In2": 0.23}, "mean_basin_volumes_Å3": {"Ca": 15.8, "Pd": 22.0, "In": 20.9}}, "structure": {"cell": {"a": 7.822, "c": 4.324}, "sites": [["Ca", "1a", 0, 0, 0], ["Pd", "1c", "1/3", "2/3", 0], ["Pd", "3k", 0.7931, 0.2069, 0.5], ["In", "3j", 0.534, 0.466, 0], ["In", "3k", 0.1942, 0.8058, 0.5]], "relaxed_in": "r²SCAN", "starting_structure": "a guess, made by putting other elements into a known structure and scaling its cell"}, "ground_state": {"method": "r²SCAN", "program": "our DFT code", "energy_above_hull_meV_per_atom": 49, "magnetic_order": "none"}, "run_times": {"this_property": ["Our DFT code, r²SCAN single point with Bader charges (11 atoms, 588 k-points): 65 s on 4 vCPUs (Intel Xeon)."]}}